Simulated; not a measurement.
{"series": "Adsorption of compounds of Ru on fluorinated monoclinic HfO₂(001), with 7.6 bridging F per nm²", "what_changes": "the ligands", "about": "These values are gathered from the members' own records, and the series may have further members that aren't given here. A pair of members is compared in the methods that have both. The methods disagree on it if two put it in opposite orders, each by more than any stated margin, and it's otherwise too close to tell if one is within that margin. Signs are counted likewise. A percentage is null where the mean size is within the margin. Agreement between methods doesn't show that they're right.", "quantities": [{"quantity": "adsorption energy, in eV", "methods_and_checks": ["Plane-wave PAW DFT, with one adsorbate in a periodic slab's cell. A learned potential proposed the poses, r²SCAN+rVV10 relaxed the best, and the other functionals took its lowest structure, which they relaxed again on metals and left as it was elsewhere, so another form may be lower in them. Each value is for the lowest structure found in which the adsorbate stays whole, counted from the clean slab and the free adsorbate, and is negative for binding. A member that reacted in every start, or in effect in its lowest structure, is missing. Reactions weren't searched for and no barrier was calculated, so a member with no remark on a lower product may be only metastable too. Members can also differ in their cell, as each one's coverage shows, and unlike surfaces in their slab's thickness and in how fully they're ended."], "members": [{"member": "RuO4", "note": "0.9 per nm²; O bonded to the surface's Hf at 2.30 Å; counted from a metastable form of the clean slab; its class is unchecked against measurements", "r²SCAN+rVV10": -0.85, "rev-vdW-DF2": -0.61, "RPBE-D3": -0.61, "HSE06-D3": -0.82, "ωB97M-V": -0.79}, {"member": "RuCp2", "note": "0.9 per nm²; C bonded to the surface's Hf at 2.81 Å; counted from a metastable form of the clean slab; its class is unchecked against measurements", "r²SCAN+rVV10": -0.77, "rev-vdW-DF2": -0.57, "RPBE-D3": -0.58, "HSE06-D3": -0.84, "ωB97M-V": -0.81}, {"member": "Ru(EtCp)2", "note": "0.9 per nm²; C bonded to the surface's Hf at 2.83 Å; counted from a metastable form of the clean slab; its class is unchecked against measurements", "r²SCAN+rVV10": -1.03, "rev-vdW-DF2": -0.8, "RPBE-D3": -0.86, "HSE06-D3": -1.16, "ωB97M-V": -1.1}], "agreement": {"margin": 0.05, "all methods": {"on_each_member's_sign": {"agree": 3, "disagree": 0}, "on_each_pair's_order": {"agree": 2, "disagree": 0, "too_close_to_tell": 1}}, "rev-vdW-DF2 against r²SCAN+rVV10": {"on_each_member's_sign": {"agree": 3, "disagree": 0}, "on_each_pair's_order": {"agree": 2, "disagree": 0, "too_close_to_tell": 1}, "mean_difference": 0.223, "mean_absolute_difference_as_percent_of_the_mean_size": 25.3, "mean_absolute_difference_in_changes_between_members_as_percent_of_their_mean_size": 15.4}, "RPBE-D3 against r²SCAN+rVV10": {"on_each_member's_sign": {"agree": 3, "disagree": 0}, "on_each_pair's_order": {"agree": 2, "disagree": 0, "too_close_to_tell": 1}, "mean_difference": 0.2, "mean_absolute_difference_as_percent_of_the_mean_size": 22.6, "mean_absolute_difference_in_changes_between_members_as_percent_of_their_mean_size": 26.9}, "HSE06-D3 against r²SCAN+rVV10": {"on_each_member's_sign": {"agree": 3, "disagree": 0}, "on_each_pair's_order": {"agree": 2, "disagree": 0, "too_close_to_tell": 1}, "mean_difference": -0.0567, "mean_absolute_difference_as_percent_of_the_mean_size": 8.7, "mean_absolute_difference_in_changes_between_members_as_percent_of_their_mean_size": 61.5}, "ωB97M-V against r²SCAN+rVV10": {"on_each_member's_sign": {"agree": 3, "disagree": 0}, "on_each_pair's_order": {"agree": 2, "disagree": 0, "too_close_to_tell": 1}, "mean_difference": -0.0167, "mean_absolute_difference_as_percent_of_the_mean_size": 6.4, "mean_absolute_difference_in_changes_between_members_as_percent_of_their_mean_size": 50.0}}}]}